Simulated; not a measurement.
{"title": "Ag dissolved in Ti₂AlC", "series": ["Ag in conducting carbides, between the sites", "Ag in conducting carbides, on a metal's site", "Ag in conducting carbides, on a non-metal's site", "Guests in Ti₂AlC, between the sites", "Guests in Ti₂AlC, on the Al site", "Guests in Ti₂AlC, on the C site", "Guests in Ti₂AlC, on the Ti site"], "method": "Plane-wave PAW DFT in our DFT code, in a neutral periodic cell of the ideal crystal, of fixed size, at 0 K, with no zero-point energy or spin–orbit coupling. The learned potential PET-OMat-S 1.0 proposed starting structures, and gives none of the values. r²SCAN relaxed them with quicker settings: a 2×2×2 k-mesh, a smearing of 0.2 eV, coarser grids, larger cores for a host's late metals, and plane waves that fade out around 390 eV. r²SCAN's energies are single points at those structures, on a 6×6×5 mesh (interpolated from a coarser one) with that cutoff at 450 eV and a search for lower electronic and magnetic states, and are extrapolated from a smearing of 0.1 eV to none. PBEsol, RPBE and optB86b-vdW gave single points on the coarse mesh, with spin only where r²SCAN has moments and with those structures stretched to each one's own lattice, and take r²SCAN's correction for the mesh.", "definitions": "A solution energy is that of putting one guest atom in the crystal, and is positive where that costs energy. The guest comes from face-centred cubic Ag. A removed host atom joins its own pure element (hexagonal close-packed Ti; face-centred cubic Al; diamond), so energies for different sites aren't for one equilibrium. A relaxation volume is by how much the defect would swell the crystal at a fixed shape (which the bulk modulus also assumes), from the cell's pressure. The strain energy is roughly what that swelling would take off the solution energy, and hasn't been taken off.", "known_errors": "These solution energies haven't been checked against measurements. In tests, a final mesh 1.6 times as dense moved 9 solution energies by 0.03 eV on average (0.9% of their size, and 0.06 eV at most). Cells of twice the size moved 15 solution energies by 0.05 eV on average (1.4% of their size, and 0.19 eV at most). VASP in our DFT code's place moved 9 solution energies by 0.01 eV on average (0.3% of their size, and 0.03 eV at most).", "host": {"name": "Ti₂AlC", "structure": "layered MAX phase", "space_group": "P6_3/mmc (194)", "r²SCAN lattice constants, Å": [3.055, 3.055, 13.717], "r²SCAN bulk modulus, GPa": 147, "supercell": "128 sites, at least 12.22 Å from their images", "formation energy, eV per atom": {"r²SCAN": -0.83, "PBEsol": -0.77, "RPBE": -0.74, "optB86b-vdW": -0.77}, "r²SCAN mean Bader charges, e": {"Ti": 1.45, "Al": -0.82, "C": -2.07}}, "sites": {"on the Ti site": {"solution energy, eV": {"against pure Ti": {"r²SCAN": 3.74, "PBEsol": 3.6, "RPBE": 3.54, "optB86b-vdW": 3.55}}, "agreement": "r²SCAN, PBEsol, RPBE and optB86b-vdW put it from 3.54 to 3.74 eV, a spread of 5% of r²SCAN's value.", "in r²SCAN": {"guest's nearest atoms' distances, Å": {"C": [2.42, 2.42, 2.42], "Al": [2.7, 2.7, 2.71], "Ti": [3.08, 3.08, 3.08, 3.08, 3.08, 3.08]}, "guest's Bader charge, e": -0.63, "guest's Bader volume, Å³": 20.2, "guest's moment, μB": 0.0, "relaxation volume, Å³": 1.7, "those distances in the perfect crystal, Å": {"C": [2.1, 2.1, 2.1]}, "guest's distance from the site, Å": 0.35, "largest move of a host atom, Å": 0.11, "strain energy of the fixed cell, eV": 0.0, "atoms around the guest (x y z from it, Å)": "C 1.59 -0.92 1.57; C -1.59 -0.92 1.57; C 0.00 1.84 1.57; Al -1.61 0.93 -1.96; Al 1.61 0.93 -1.96; Al 0.00 -1.86 -1.97; Ti 1.54 -2.64 0.36; Ti -1.54 -2.64 0.36; Ti 3.06 -0.01 0.36; Ti -3.06 -0.01 0.36; Ti 1.52 2.66 0.36; Ti -1.52 2.66 0.36; Ti 0.00 -1.73 2.63; Ti -1.50 0.87 2.63; Ti 1.50 0.87 2.63"}}, "on the Al site": {"solution energy, eV": {"against pure Al": {"r²SCAN": 1.41, "PBEsol": 1.26, "RPBE": 1.27, "optB86b-vdW": 1.29}}, "agreement": "r²SCAN, PBEsol, RPBE and optB86b-vdW put it from 1.26 to 1.41 eV, a spread of 11% of r²SCAN's value.", "in r²SCAN": {"guest's nearest atoms' distances, Å": {"Ti": [2.9, 2.9, 2.9, 2.9, 2.91, 2.91], "Al": [3.02, 3.02, 3.02, 3.03, 3.03, 3.03]}, "guest's Bader charge, e": -1.33, "guest's Bader volume, Å³": 24.7, "guest's moment, μB": 0.0, "relaxation volume, Å³": 2.4, "those distances in the perfect crystal, Å": {"Ti": [2.89, 2.89, 2.89, 2.89, 2.89, 2.89], "Al": [3.05, 3.05, 3.05, 3.05, 3.05, 3.05]}, "guest's distance from the site, Å": 0.0, "largest move of a host atom, Å": 0.04, "strain energy of the fixed cell, eV": 0.0, "atoms around the guest (x y z from it, Å)": "Ti 1.53 -0.88 -2.31; Ti 1.53 -0.88 2.31; Ti -1.53 -0.88 -2.31; Ti -1.53 -0.88 2.31; Ti 0.00 1.77 -2.31; Ti 0.00 1.77 2.31; Al 3.02 0.01 0.00; Al -3.02 0.01 0.00; Al 1.50 -2.63 0.00; Al -1.50 -2.63 0.00; Al 1.52 2.62 0.00; Al -1.52 2.62 0.00"}}, "on the C site": {"solution energy, eV": {"against pure C": {"r²SCAN": 4.66, "PBEsol": 4.33, "RPBE": 4.28, "optB86b-vdW": 4.44}}, "agreement": "r²SCAN, PBEsol, RPBE and optB86b-vdW put it from 4.28 to 4.66 eV, a spread of 8% of r²SCAN's value.", "in r²SCAN": {"guest's nearest atoms' distances, Å": {"Al": [2.35, 2.36, 2.36], "Ti": [2.84, 2.86, 2.86, 2.9, 2.92, 2.92]}, "guest's moment, μB": 0.0, "relaxation volume, Å³": 12.8, "those distances in the perfect crystal, Å": {"Ti": [2.1, 2.1, 2.1, 2.1, 2.1, 2.1]}, "guest's distance from the site, Å": 3.39, "largest move of a host atom, Å": 0.7, "strain energy of the fixed cell, eV": 0.04, "atoms around the guest (x y z from it, Å)": "Al -0.35 2.33 -0.05; Al 2.17 -0.91 -0.05; Al -1.80 -1.53 -0.05; Ti -1.57 0.89 2.20; Ti 0.04 -1.83 2.19; Ti 1.59 0.91 2.20; Ti -1.52 0.87 -2.31; Ti 1.55 0.88 -2.31; Ti 0.03 -1.79 -2.31; C 0.02 -0.01 -3.45"}}, "added, as an interstitial": {"solution energy, eV": {"r²SCAN": 1.23, "PBEsol": 1.14, "RPBE": 1.27, "optB86b-vdW": 1.18}, "agreement": "r²SCAN, PBEsol, RPBE and optB86b-vdW put it from 1.14 to 1.27 eV, a spread of 11% of r²SCAN's value.", "in r²SCAN": {"form": "The guest lies off the sites, 1.75 Å from the nearest.", "guest's nearest atoms' distances, Å": {"Al": [2.34, 2.35, 2.35], "Ti": [2.88, 2.88, 2.89, 2.89, 2.89, 2.89]}, "guest's Bader charge, e": -2.38, "guest's Bader volume, Å³": 26.7, "guest's moment, μB": 0.0, "relaxation volume, Å³": 15.2, "atoms around the guest (x y z from it, Å)": "Al 0.30 -2.32 0.00; Al -2.15 0.94 0.00; Al 1.83 1.48 0.00; Ti 1.53 -0.87 -2.27; Ti 1.53 -0.88 2.27; Ti -1.55 -0.89 2.27; Ti -1.55 -0.89 -2.27; Ti -0.02 1.79 2.27; Ti -0.03 1.79 -2.27; C -0.02 0.01 3.41; C -0.02 0.01 -3.41", "strain energy of the fixed cell, eV": 0.06}}}, "run_times": ["r²SCAN relaxation of the perfect supercell, in our DFT code (128 atoms): 74 s on 16 vCPUs (AMD EPYC).", "r²SCAN single points at the full cutoff, on the fine mesh with a search for lower electronic states, and on the coarse mesh, in our DFT code, 8 runs (128 to 129 atoms): 382 to 1,795 s each on 32 vCPUs (AMD EPYC, Intel Xeon).", "single points in PBEsol, RPBE, optB86b-vdW, in our DFT code, 5 runs (128 to 129 atoms): 131 to 4,356 s each on 8 vCPUs (AMD EPYC, Intel Xeon).", "relaxations of a reference crystal or molecule in each functional, in our DFT code, 10 runs (1 to 8 atoms): 5 to 40 s each on 8 vCPUs (AMD EPYC, Intel Xeon).", "a search for single sites' forms with the learned potential PET-OMat-S 1.0, which only proposes structures, 3 runs (128 atoms): 35 to 308 s each on 4 vCPUs (AMD EPYC).", "r²SCAN relaxations of one site, in our DFT code, 3 runs (128 atoms): 72 to 2,929 s each on 8 vCPUs (AMD EPYC, Intel Xeon).", "a search for forms and paths with the learned potential PET-OMat-S 1.0, which only proposes structures (129 atoms): 1,585 s on 8 vCPUs (AMD EPYC).", "a stretch of the search for the lowest path, which is many r²SCAN relaxations and elastic bands, in our DFT code, 4 runs (129 atoms): 459 to 4,767 s each on 16 vCPUs (AMD EPYC, Intel Xeon).", "single points in HSE06, in our DFT code (129 atoms): 64 s on one H100."]}